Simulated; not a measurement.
{"material": "P-4m2 HgCdTe₂(001) [zincblende (100)] on I4/mmm Ca₄Bi₂O(001)", "family": "junctions of semiconductors and insulators", "design": {"substrate": "Ca4Bi2O", "film": "HgCdTe2", "fit": 1}, "method": "One abrupt interface between two stoichiometric slabs in vacuum, at 0 K, with the film strained to the substrate. Indices are on the axes of each space group's standard setting. Each crystal was relaxed beforehand in r²SCAN+rVV10 in VASP. The learned potential PET-MAD ranked its faces and endings, and with D3 chose the arrangement, and but for magnetic metals and some other magnets set the film's thinning and inner displacements and each slab's far face, which DFT holds as they are. r²SCAN+rVV10 in our DFT code (PAW, 480 eV, dipole correction) relaxed up to 6 Å on each side of the interface, and the same atoms of each slab alone, for up to three pairs of endings. The values are those of the pair with the highest work of separation less the cost of its two cuts, which is the potential's less what the bare slabs gain in DFT. Band edges are those of the unstrained bulk crystals in HSE06, plus any spin–orbit shift from r²SCAN in VASP, lined up by the atoms' potentials in each slab's middle, and followed to the interface along any field there.", "check_against_measurements": {"summary": "The valence offsets were compared with published measurements on 103 pairs, whatever face was measured, and the conduction offsets on 40, many of them derived from measured gaps. They were 0.91 and 0.93 eV off (root mean square). Half of the valence offsets were within 0.38 eV, but 19 missed by over 1 eV, and the worst by 3.9 eV. Sorted afterwards, those with a face that is said to be made neutral by a partly filled plane, or with a warning of a field, did no better than predicting no change, and those with a gap of over 6 eV were about 1.2 eV off. The work and the dipole are unchecked. About a fifth of the library was added after this comparison: most of its magnets, ordered alloys and semimetals, every crystal of over 24 atoms, and those with Pr, Nd or a noble gas.", "properties": {"valence offset": {"bar": "missed, with a mean error in a change of 0.92 eV, against a bar of 0.35 and 1.76 for predicting no change", "least_change_taken_as_resolved": "0.95 eV"}, "conduction offset": {"bar": "missed, with a mean error in a change of 0.70 eV, against a bar of 0.35 and 1.42 for predicting no change", "least_change_taken_as_resolved": "0.95 eV"}}}, "warnings": ["Spin–orbit coupling may close or invert HgCdTe₂'s gap, which these edges don't allow for, so they may be out by a few tenths of an eV.", "Under this face, HgCdTe₂'s ordered cell has planes with unlike shares of Hg and Cd, where a random alloy's are alike. So its bare levels and the values belong to this ordering and ending, and needn't be the alloy's.", "HgCdTe₂ is a small ordered cell, which stands for a crystal whose mixed atoms are usually disordered. Its gap and band edges may differ from a random one's by a few tenths of an eV.", "Nothing tests how far the two crystals would react in time, or whether this interface could be grown. Other faces, endings or oxygen contents can give very different values."], "caution": "Some of these results are doubtful; see the notes after them.", "substrate": {"formula": "Ca4Bi2O", "space_group": "I4/mmm", "lattice_lengths_A": [4.722, 4.722, 16.466], "face": "(001)", "cells_in_the_ending": 1, "outer_planes_before_relaxing": "Ca, Bi at 0.4 Å, Ca₂O at 2.7 Å", "on_the_relaxed_bare_face": "each element's outermost atom lies at a depth of 0.0 Å for Ca, 0.2 Å for Bi and 2.5 Å for O", "hse06_gap_eV": 0.92, "r2scan_rvv10_gap_without_spin_orbit_coupling_eV": 1.15, "spin_orbit_coupling_included": true, "bare_ionisation_energy_eV": 3.52, "bare_electron_affinity_eV": 2.6}, "film": {"formula": "HgCdTe2", "space_group": "P-4m2", "lattice_lengths_A": [4.609, 4.609, 6.555], "face": "(001)", "cells_in_the_ending": 2, "outer_planes_before_relaxing": "Hg, Te₂ at 1.6 Å", "on_the_relaxed_bare_face": "each element's outermost atom lies at a depth of 0.0 Å for Hg, 0.1 Å for Te and 1.7 Å for Cd", "note": "The lattice lengths are the unstrained crystal's, and the bare levels the strained film's.", "hse06_gap_eV": 0.43, "r2scan_rvv10_gap_without_spin_orbit_coupling_eV": 0.29, "spin_orbit_coupling_included": true, "bare_ionisation_energy_eV": 5.09, "bare_electron_affinity_eV": 4.66}, "fit": "2 cells of HgCdTe₂(001) on 2 of Ca₄Bi₂O(001), with [110] along [1-10], in 44.6 Å² and 74 atoms; the film is strained by +2.5% and +2.5% in the plane and −3.6% along its normal", "values": {"valence_offset_eV": -0.65, "conduction_offset_eV": -1.14, "work_of_separation_J_per_m2": 0.65, "shortest_distance_across_A": 3.03, "interface_dipole_eV": 0.92, "alignment": "a broken gap (type III), with the lower conduction edge in HgCdTe₂ and the higher valence edge in Ca₄Bi₂O"}, "standard_errors": {"valence_offset_eV": 0.2, "conduction_offset_eV": 0.2, "interface_dipole_eV": 0.2}, "definitions": {"valence_offset_eV": "The film's valence edge less the substrate's.", "conduction_offset_eV": "The film's conduction edge less the substrate's.", "work_of_separation_J_per_m2": "The energy to part the interface into two relaxed slabs, with the film still strained.", "shortest_distance_across_A": "The shortest distance between an atom of the substrate and one of the film.", "interface_dipole_eV": "How far joining raises the film's levels against the substrate's, from where a common vacuum level puts them.", "standard_errors": "Rough allowances for tied endings, a field in a slab, charge in r²SCAN's bands or a semimetal's gap on the k-mesh. They aren't statistical, and leave out the method's own error."}, "search": ["the learned potential PET-MAD, with D3's dispersion, relaxed 32 placings, and has a work of separation of 0.67 J/m² for this one", "Ca₄Bi₂O ends, before relaxing and in one cell of its face, in Ca, Bi at 0.4 Å, Ca₂O at 2.7 Å", "HgCdTe₂(001) is made neutral by a partly filled outer plane, and ends, before relaxing and in 2 cells of its face, in Hg, Te₂ at 1.6 Å", "HgCdTe₂'s indices are on its ordered cell's axes, and its (001) is the (100) face of its parent zincblende"], "other_endings": [], "bonding": "shortest distance across 3.03 Å (Hg–Bi, the film's atom first); contacts within 1.17 times their covalent radii and 0.7 Å of both atoms' shortest: Hg–Bi 2.2 per nm² at 3.03 Å, Te–Ca 4.5 per nm² at 3.14 Å, Hg–Ca 4.5 per nm² at 3.31–3.32 Å", "structure": {"cell_A": [[4.722, 4.722, 0.0], [-4.722, 4.722, 0.0], [0.0, 0.0, 60.48]], "symbols": "Ca Bi Ca Ca O Bi Ca Ca Bi Ca Ca O Bi Ca Ca Bi Ca Ca O Bi Ca Ca Bi Ca Ca O Bi Ca Ca Bi Ca Ca O Bi Ca Ca Bi Ca Ca O Bi Ca Hg Te Te Cd Cd Te Te Hg Hg Te Te Cd Cd Te Te Hg Hg Te Te Cd Cd Te Te Hg Hg Te Te Cd Cd Te Te Hg", "substrate_atoms": 42, "positions_from_the_learned_potential_A": [[4.72, 4.72, 6.73], [2.36, 2.36, 6.88], [-2.36, 4.72, 9.26], [-0.0, 2.36, 9.26], [-0.0, 9.44, 9.2], [2.36, 2.36, 11.58], [0.0, 0.0, 11.95], [2.36, 2.36, 14.81], [0.0, 0.0, 15.18], [0.0, 2.36, 17.5], [-2.36, 4.72, 17.5], [2.36, 2.36, 17.5], [0.0, 0.0, 19.81], [2.36, 2.36, 20.18], [0.0, 0.0, 23.04], [2.36, 2.36, 23.41], [-2.36, 4.73, 25.72], [0.02, 2.37, 25.73], [0.0, 9.42, 25.69], [2.32, 2.36, 28.06], [0.0, 9.37, 28.35], [-0.0, 4.72, 6.73], [2.36, 7.08, 6.88], [2.36, 4.72, 9.26], [-0.0, 7.08, 9.26], [-0.0, 4.72, 9.2], [-2.36, 2.36, 11.58], [0.0, 4.72, 11.95], [-2.36, 2.36, 14.81], [0.0, 4.72, 15.18], [0.0, 7.08, 17.5], [2.36, 4.72, 17.5], [-2.36, 2.36, 17.5], [0.0, 4.72, 19.81], [-2.36, 2.36, 20.18], [0.0, 4.72, 23.04], [-2.36, 2.36, 23.41], [2.37, 4.71, 25.72], [-0.02, 7.08, 25.69], [0.0, 4.74, 25.68], [-2.33, 2.36, 28.06], [-0.0, 4.79, 28.36], [-0.2, 7.07, 53.75], [1.89, 2.35, 53.64], [-2.28, 2.35, 53.64], [2.16, 4.71, 51.99], [-2.56, 4.71, 52.0], [4.53, 4.7, 50.42], [-0.2, 4.72, 50.42], [-0.2, 7.07, 48.82], [-0.2, 2.35, 48.82], [2.16, 2.35, 47.24], [2.16, 7.07, 47.24], [2.16, 4.71, 45.66], [-2.56, 4.71, 45.66], [4.52, 4.71, 44.09], [-0.2, 4.71, 44.09], [-0.2, 7.07, 42.51], [-0.2, 2.35, 42.51], [2.16, 2.35, 40.92], [2.16, 7.07, 40.92], [2.16, 4.71, 39.35], [-2.56, 4.71, 39.35], [4.52, 4.71, 37.78], [-0.2, 4.71, 37.78], [-0.2, 7.07, 36.19], [-0.2, 2.35, 36.19], [2.15, 2.35, 34.61], [2.17, 7.07, 34.58], [2.14, 4.69, 33.04], [-2.59, 4.73, 33.05], [-0.21, 9.21, 31.45], [-0.21, 4.94, 31.45], [-0.5, 2.35, 30.54]], "relaxed_positions_A": [[4.72, 4.72, 6.73], [2.36, 2.36, 6.88], [-2.36, 4.72, 9.26], [-0.0, 2.36, 9.26], [-0.0, 9.44, 9.2], [2.36, 2.36, 11.58], [0.0, 0.0, 11.95], [2.36, 2.36, 14.81], [0.0, 0.0, 15.18], [0.0, 2.36, 17.5], [-2.36, 4.72, 17.5], [2.36, 2.36, 17.5], [0.0, 0.0, 19.81], [2.36, 2.36, 20.18], [0.0, 0.0, 23.04], [2.36, 2.36, 23.41], [-2.36, 4.74, 25.72], [0.01, 2.36, 25.73], [0.0, 9.42, 25.73], [2.31, 2.36, 28.07], [-0.01, 9.36, 28.34], [-0.0, 4.72, 6.73], [2.36, 7.08, 6.88], [2.36, 4.72, 9.26], [-0.0, 7.08, 9.26], [-0.0, 4.72, 9.2], [-2.36, 2.36, 11.58], [0.0, 4.72, 11.95], [-2.36, 2.36, 14.81], [0.0, 4.72, 15.18], [0.0, 7.08, 17.5], [2.36, 4.72, 17.5], [-2.36, 2.36, 17.5], [0.0, 4.72, 19.81], [-2.36, 2.36, 20.18], [0.0, 4.72, 23.04], [-2.36, 2.36, 23.41], [2.36, 4.7, 25.72], [-0.02, 7.08, 25.69], [0.0, 4.74, 25.72], [-2.33, 2.36, 28.05], [-0.01, 4.8, 28.34], [-0.19, 7.07, 53.74], [1.89, 2.35, 53.63], [-2.28, 2.35, 53.64], [2.17, 4.71, 51.99], [-2.55, 4.71, 51.99], [4.53, 4.7, 50.41], [-0.19, 4.72, 50.41], [-0.2, 7.07, 48.82], [-0.2, 2.35, 48.82], [2.16, 2.35, 47.23], [2.16, 7.07, 47.23], [2.16, 4.71, 45.66], [-2.56, 4.71, 45.66], [4.53, 4.71, 44.09], [-0.2, 4.71, 44.09], [-0.2, 7.07, 42.5], [-0.2, 2.35, 42.5], [2.16, 2.35, 40.91], [2.16, 7.07, 40.91], [2.16, 4.71, 39.34], [-2.56, 4.71, 39.34], [4.53, 4.71, 37.77], [-0.2, 4.71, 37.77], [-0.2, 7.07, 36.18], [-0.2, 2.35, 36.18], [2.16, 2.35, 34.63], [2.17, 7.07, 34.6], [2.14, 4.69, 33.03], [-2.58, 4.74, 33.04], [-0.2, 9.22, 31.47], [-0.2, 4.93, 31.48], [-0.56, 2.35, 30.51]], "largest_force_eV_per_A": 0.043}, "notes_on_the_results": {"known_limit": "Our DFT code often warns that a k-mesh, which is shifted off Γ, lacks the crystal's symmetry. For 107 bulk crystals with that warning, the HSE06 gaps were within 0.1 eV of VASP's. Its effect on the slabs is untested. ", "warnings": ["HgCdTe₂'s bare levels, and so the dipole, are those of its partly filled plane, and may be far from a real surface's. So may the line-up, where the crystals hardly bond.", "In r²SCAN's narrower gaps the two crystals' bands overlap, so charge that passes between them may make the offsets too small.", "Alone, the slab of HgCdTe₂ has rearranged, moving an atom of Hg by 1.4 Å. Its bare levels are that slab's, and the work is measured against it."]}, "run_times": ["structure search with the learned potential PET-MAD and D3 (74 atoms): 95 s on 16 vCPUs (AMD EPYC).", "r²SCAN+rVV10 potentials and edges of a bulk crystal in our DFT code, 2 runs (4 to 7 atoms): 4 to 9 s each on 16 vCPUs (AMD EPYC, Intel Xeon).", "HSE06 band edges of a bulk crystal in our DFT code, 2 runs (4 to 7 atoms): 7 to 8 s each on 16 vCPUs (AMD EPYC).", "r²SCAN+rVV10 relaxation of a slab in our DFT code, 3 runs (32 to 74 atoms): 79 to 370 s each on 16 vCPUs (AMD EPYC).", "r²SCAN+rVV10 single point of a slab in our DFT code, 3 runs (32 to 74 atoms): 25 to 333 s each on 16 vCPUs (AMD EPYC, Intel Xeon)."]}